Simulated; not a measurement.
{"material": "P4₂/nmc ZrO₂(001) on I-42m Cu₂ZnSiTe₄(001)", "family": "junctions of semiconductors and insulators", "design": {"substrate": "Cu2ZnSiTe4", "film": "ZrO2 P4_2/nmc", "fit": 1}, "method": "One abrupt interface between two stoichiometric slabs in vacuum, at 0 K, with the film strained to the substrate. Indices are on the axes of each space group's standard setting. Each crystal was relaxed beforehand in r²SCAN+rVV10 in VASP. The learned potential PET-MAD ranked its faces and endings, and with D3 chose the arrangement, and but for magnetic metals and some other magnets set the film's thinning and inner displacements and each slab's far face, which DFT holds as they are. r²SCAN+rVV10 in our DFT code (PAW, 480 eV, dipole correction) relaxed up to 6 Å on each side of the interface, and the same atoms of each slab alone, for up to three pairs of endings. The values are those of the pair with the highest work of separation less the cost of its two cuts, which is the potential's less what the bare slabs gain in DFT. Band edges are those of the unstrained bulk crystals in HSE06, plus any spin–orbit shift from r²SCAN in VASP, lined up by the atoms' potentials in each slab's middle, and followed to the interface along any field there.", "check_against_measurements": {"summary": "The valence offsets were compared with published measurements on 103 pairs, whatever face was measured, and the conduction offsets on 40, many of them derived from measured gaps. They were 0.91 and 0.93 eV off (root mean square). Half of the valence offsets were within 0.38 eV, but 19 missed by over 1 eV, and the worst by 3.9 eV. Sorted afterwards, those with a face that is said to be made neutral by a partly filled plane, or with a warning of a field, did no better than predicting no change, and those with a gap of over 6 eV were about 1.2 eV off. The work and the dipole are unchecked. About a fifth of the library was added after this comparison: most of its magnets, ordered alloys and semimetals, every crystal of over 24 atoms, and those with Pr, Nd or a noble gas.", "properties": {"valence offset": {"bar": "missed, with a mean error in a change of 0.92 eV, against a bar of 0.35 and 1.76 for predicting no change", "least_change_taken_as_resolved": "0.95 eV"}, "conduction offset": {"bar": "missed, with a mean error in a change of 0.70 eV, against a bar of 0.35 and 1.42 for predicting no change", "least_change_taken_as_resolved": "0.95 eV"}}}, "warnings": ["Nothing tests how far the two crystals would react in time, or whether this interface could be grown. Other faces, endings or oxygen contents can give very different values."], "caution": "Some of these results are doubtful; see the notes after them.", "substrate": {"formula": "Cu2ZnSiTe4", "space_group": "I-42m", "lattice_lengths_A": [5.952, 5.952, 11.845], "face": "(001)", "cells_in_the_ending": 1, "outer_planes_before_relaxing": "Cu, Te₂ at 1.4 Å, ZnSi at 3.0 Å (the cut goes through a plane of Cu₂, and leaves it partly filled, with Cu)", "on_the_relaxed_bare_face": "each element's outermost atom lies at a depth of 0.0 Å for Cu, 0.2 Å for Te, 1.7 Å for Zn and 1.8 Å for Si", "hse06_gap_eV": 0.88, "r2scan_rvv10_gap_without_spin_orbit_coupling_eV": 0.5, "spin_orbit_coupling_included": true, "bare_ionisation_energy_eV": 4.72, "bare_electron_affinity_eV": 3.84}, "film": {"formula": "ZrO2", "space_group": "P4_2/nmc", "lattice_lengths_A": [3.596, 3.596, 5.201], "face": "(001)", "cells_in_the_ending": 1, "outer_planes_before_relaxing": "O, Zr at 1.0 Å, O at 2.1 Å, O at 2.6 Å", "on_the_relaxed_bare_face": "each element's outermost atom lies at a depth of 0.0 Å for O and 0.8 Å for Zr", "note": "The lattice lengths are the unstrained crystal's, and the bare levels the strained film's.", "hse06_gap_eV": 5.69, "r2scan_rvv10_gap_without_spin_orbit_coupling_eV": 4.58, "spin_orbit_coupling_included": true, "bare_ionisation_energy_eV": 8.44, "bare_electron_affinity_eV": 2.75}, "fit": "5 cells of ZrO₂(001) on 2 of Cu₂ZnSiTe₄(001), with [120] along [110], in 70.9 Å² and 169 atoms; the film is strained by +4.7% and +4.7% in the plane and −1.6% along its normal", "values": {"valence_offset_eV": -4.16, "conduction_offset_eV": 0.66, "work_of_separation_J_per_m2": 0.51, "shortest_distance_across_A": 1.98, "interface_dipole_eV": -0.43, "alignment": "straddling (type I), with the lower conduction edge in Cu₂ZnSiTe₄ and the higher valence edge in Cu₂ZnSiTe₄"}, "standard_errors": {}, "definitions": {"valence_offset_eV": "The film's valence edge less the substrate's.", "conduction_offset_eV": "The film's conduction edge less the substrate's.", "work_of_separation_J_per_m2": "The energy to part the interface into two relaxed slabs, with the film still strained.", "shortest_distance_across_A": "The shortest distance between an atom of the substrate and one of the film.", "interface_dipole_eV": "How far joining raises the film's levels against the substrate's, from where a common vacuum level puts them."}, "search": ["the learned potential PET-MAD, with D3's dispersion, relaxed 32 placings, and has a work of separation of 0.58 J/m² for this one", "Cu₂ZnSiTe₄ ends, before relaxing and in one cell of its face, in Cu, Te₂ at 1.4 Å, ZnSi at 3.0 Å (the cut goes through a plane of Cu₂, and leaves it partly filled, with Cu)", "ZrO₂ ends, before relaxing and in one cell of its face, in O, Zr at 1.0 Å, O at 2.1 Å, O at 2.6 Å"], "other_endings": [], "bonding": "shortest distance across 1.98 Å (O–Cu, the film's atom first); contacts within 1.17 times their covalent radii and 0.7 Å of both atoms' shortest: O–Cu 2.8 per nm² at 1.98 Å, Zr–Te 1.4 per nm² at 3.63 Å", "structure": {"cell_A": [[5.952, 5.952, 0.0], [-5.952, 5.952, 0.0], [0.0, 0.0, 56.0]], "symbols": "Cu Te Te Zn Si Te Te Cu Cu Te Te Zn Si Te Te Cu Cu Te Te Zn Si Te Te Cu Cu Te Te Zn Si Te Te Cu Cu Te Te Zn Si Te Te Cu Cu Te Te Zn Si Te Te Cu Cu Te Te Zn Si Te Te Cu Cu Te Te Zn Si Te Te Cu O Zr O O Zr O O Zr O O Zr O O Zr O O Zr O O Zr O O Zr O O Zr O O Zr O O Zr O O Zr O O Zr O O Zr O O Zr O O Zr O O Zr O O Zr O O Zr O O Zr O O Zr O O Zr O O Zr O O Zr O O Zr O O Zr O O Zr O O Zr O O Zr O O Zr O O Zr O O Zr O O Zr O O Zr O O Zr O", "substrate_atoms": 64, "positions_from_the_learned_potential_A": [[2.96, 5.99, 7.3], [1.22, 4.36, 7.43], [-1.2, 7.56, 7.43], [-2.98, 8.92, 8.93], [5.95, 5.95, 9.01], [4.49, 4.51, 10.53], [-4.49, 7.39, 10.53], [-0.0, 8.93, 11.96], [2.98, 5.95, 11.96], [-1.54, 7.49, 13.39], [1.54, 4.42, 13.39], [5.95, 5.95, 14.92], [2.98, 2.98, 14.92], [1.54, 1.54, 16.46], [4.42, 4.42, 16.46], [2.98, 5.95, 17.88], [-0.0, 8.93, 17.88], [1.44, 4.51, 19.31], [-1.44, 7.39, 19.31], [2.98, 2.98, 20.85], [5.95, 5.95, 20.85], [4.51, 4.51, 22.38], [1.44, 1.44, 22.38], [-0.0, 8.93, 23.81], [2.98, 5.95, 23.81], [-1.51, 7.47, 25.2], [1.51, 4.44, 25.21], [5.94, 5.94, 26.86], [2.97, 2.97, 26.69], [-4.29, 7.47, 28.28], [4.27, 4.43, 28.3], [0.37, 3.39, 29.26], [-2.99, 5.99, 7.3], [1.22, 10.31, 7.43], [-1.2, 1.61, 7.43], [2.97, 8.92, 8.93], [-0.0, 5.95, 9.01], [-1.46, 4.51, 10.53], [1.46, 7.39, 10.53], [-0.0, 2.98, 11.96], [-2.98, 5.95, 11.96], [4.42, 7.49, 13.39], [1.54, 10.37, 13.39], [-0.0, 5.95, 14.92], [2.98, 8.93, 14.92], [1.54, 7.49, 16.46], [-1.54, 4.42, 16.46], [-2.98, 5.95, 17.88], [-0.0, 2.98, 17.88], [1.44, 10.46, 19.31], [4.51, 7.39, 19.31], [2.98, 8.93, 20.85], [-0.0, 5.95, 20.85], [-1.44, 4.51, 22.38], [1.44, 7.39, 22.38], [-0.0, 2.98, 23.81], [-2.98, 5.95, 23.81], [-1.52, 1.54, 25.26], [1.53, 10.36, 25.27], [0.0, 5.96, 26.82], [-2.97, 2.98, 26.81], [1.69, 7.34, 28.32], [-1.68, 4.57, 28.31], [-0.36, 8.52, 29.26], [0.6, 10.1, 48.7], [-1.27, 9.48, 47.89], [4.37, 5.41, 47.13], [1.38, 10.38, 45.97], [-4.9, 6.27, 45.17], [5.11, 5.92, 44.32], [-4.55, 5.18, 43.35], [-0.5, 10.87, 42.45], [4.86, 6.7, 41.46], [-4.66, 5.51, 40.87], [0.69, 1.34, 39.89], [4.86, 6.7, 38.9], [-4.66, 5.51, 38.31], [-0.5, 10.87, 37.33], [4.55, 6.59, 36.42], [0.54, 11.19, 35.44], [-0.31, 1.03, 34.62], [3.96, 6.17, 33.81], [0.58, 10.29, 32.64], [-1.15, 9.53, 31.86], [4.24, 5.44, 31.14], [-2.97, 8.91, 48.7], [1.11, 2.34, 47.89], [0.8, 4.22, 47.13], [-2.2, 9.19, 45.97], [3.44, 5.08, 45.17], [1.53, 4.73, 44.32], [3.78, 3.98, 43.35], [1.89, 3.72, 42.45], [1.29, 5.51, 41.46], [3.67, 4.32, 40.87], [3.08, 6.1, 39.89], [1.29, 5.51, 38.9], [3.67, 4.32, 38.31], [1.89, 3.72, 37.33], [0.96, 5.4, 36.41], [2.93, 4.06, 35.44], [2.06, 5.79, 34.62], [0.41, 4.93, 33.77], [2.95, 3.18, 32.6], [1.28, 2.24, 31.86], [0.64, 4.21, 31.02], [1.79, 6.53, 48.7], [-0.08, 5.91, 47.89], [-0.39, 7.79, 47.13], [2.57, 6.81, 45.97], [2.25, 8.65, 45.17], [0.34, 8.3, 44.32], [2.59, 7.56, 43.35], [0.69, 7.3, 42.45], [0.1, 9.08, 41.46], [2.48, 7.89, 40.87], [1.89, 9.67, 39.89], [0.1, 9.08, 38.9], [2.48, 7.89, 38.31], [0.69, 7.3, 37.33], [-0.24, 8.97, 36.4], [1.73, 7.63, 35.46], [0.86, 9.34, 34.6], [-0.81, 8.51, 33.75], [1.75, 6.79, 32.67], [0.07, 5.9, 31.92], [-0.56, 7.73, 31.04], [-1.78, 5.34, 48.7], [-3.65, 4.72, 47.89], [-3.97, 6.6, 47.13], [-1.0, 5.62, 45.97], [-1.33, 7.46, 45.17], [-3.23, 7.11, 44.32], [-0.98, 6.37, 43.35], [-2.88, 6.1, 42.45], [-3.47, 7.89, 41.46], [-1.09, 6.7, 40.87], [-1.69, 8.48, 39.89], [-3.47, 7.89, 38.9], [-1.09, 6.7, 38.31], [-2.88, 6.1, 37.33], [-3.79, 7.78, 36.4], [-1.83, 6.44, 35.45], [-2.7, 8.16, 34.6], [-4.35, 7.31, 33.78], [-1.79, 5.56, 32.66], [-3.48, 4.66, 31.9], [-4.14, 6.46, 31.13], [-0.59, 1.77, 48.7], [3.49, 7.1, 47.89], [-2.77, 3.03, 47.13], [0.19, 2.04, 45.97], [-0.14, 3.89, 45.17], [-2.04, 3.54, 44.32], [0.21, 2.79, 43.35], [-1.69, 2.53, 42.45], [-2.28, 4.32, 41.46], [0.1, 3.13, 40.87], [-0.5, 4.91, 39.89], [-2.28, 4.32, 38.9], [0.1, 3.13, 38.31], [-1.69, 2.53, 37.33], [-2.6, 4.21, 36.41], [-0.63, 2.87, 35.46], [-1.5, 4.59, 34.62], [-3.17, 3.73, 33.8], [-0.59, 2.02, 32.65], [3.63, 7.13, 31.92], [-2.92, 2.98, 31.06]], "relaxed_positions_A": [[2.96, 5.99, 7.3], [1.22, 4.36, 7.43], [-1.2, 7.56, 7.43], [-2.98, 8.92, 8.93], [5.95, 5.95, 9.01], [4.49, 4.51, 10.53], [-4.49, 7.39, 10.53], [0.0, 8.93, 11.96], [2.98, 5.95, 11.96], [-1.54, 7.49, 13.39], [1.54, 4.42, 13.39], [5.95, 5.95, 14.92], [2.98, 2.98, 14.92], [1.54, 1.54, 16.46], [4.42, 4.42, 16.46], [2.98, 5.95, 17.88], [0.0, 8.93, 17.88], [1.44, 4.51, 19.31], [-1.44, 7.39, 19.31], [2.98, 2.98, 20.85], [5.95, 5.95, 20.85], [4.51, 4.51, 22.38], [1.44, 1.44, 22.38], [0.0, 8.93, 23.81], [2.98, 5.95, 23.81], [-1.52, 7.47, 25.2], [1.52, 4.44, 25.2], [5.95, 5.95, 26.85], [2.97, 2.98, 26.69], [-4.3, 7.49, 28.31], [4.29, 4.41, 28.33], [0.3, 3.41, 29.24], [-2.99, 5.99, 7.3], [1.22, 10.31, 7.43], [-1.2, 1.61, 7.43], [2.97, 8.92, 8.93], [-0.0, 5.95, 9.01], [-1.46, 4.51, 10.53], [1.46, 7.39, 10.53], [0.0, 2.98, 11.96], [-2.98, 5.95, 11.96], [4.42, 7.49, 13.39], [1.54, 10.37, 13.39], [0.0, 5.95, 14.92], [2.98, 8.93, 14.92], [1.54, 7.49, 16.46], [-1.54, 4.42, 16.46], [-2.98, 5.95, 17.88], [0.0, 2.98, 17.88], [1.44, 10.46, 19.31], [4.51, 7.39, 19.31], [2.98, 8.93, 20.85], [0.0, 5.95, 20.85], [-1.44, 4.51, 22.38], [1.44, 7.39, 22.38], [0.0, 2.98, 23.81], [-2.98, 5.95, 23.81], [-1.52, 1.54, 25.26], [1.52, 10.37, 25.26], [0.0, 5.96, 26.78], [-2.97, 2.98, 26.8], [1.7, 7.32, 28.33], [-1.7, 4.6, 28.33], [-0.31, 8.5, 29.26], [0.57, 10.1, 48.68], [-1.3, 9.48, 47.87], [4.34, 5.41, 47.1], [1.35, 10.37, 45.95], [-4.92, 6.26, 45.15], [5.08, 5.92, 44.29], [-4.58, 5.17, 43.32], [-0.52, 10.86, 42.42], [4.84, 6.69, 41.43], [-4.69, 5.5, 40.85], [0.67, 1.34, 39.86], [4.83, 6.7, 38.88], [-4.69, 5.51, 38.29], [-0.52, 10.86, 37.3], [4.54, 6.6, 36.4], [0.54, 11.19, 35.44], [-0.29, 1.04, 34.61], [3.96, 6.2, 33.83], [0.59, 10.27, 32.64], [-1.13, 9.51, 31.84], [4.28, 5.44, 31.16], [-3.0, 8.91, 48.68], [1.08, 2.34, 47.87], [0.77, 4.22, 47.1], [-2.22, 9.18, 45.95], [3.41, 5.07, 45.15], [1.51, 4.73, 44.29], [3.75, 3.98, 43.32], [1.86, 3.72, 42.42], [1.27, 5.5, 41.43], [3.64, 4.31, 40.85], [3.05, 6.1, 39.86], [1.26, 5.5, 38.88], [3.64, 4.32, 38.29], [1.86, 3.72, 37.3], [0.94, 5.4, 36.39], [2.92, 4.06, 35.45], [2.06, 5.79, 34.6], [0.41, 4.93, 33.77], [2.96, 3.18, 32.61], [1.29, 2.25, 31.85], [0.67, 4.17, 31.04], [1.76, 6.53, 48.68], [-0.11, 5.91, 47.87], [-0.42, 7.79, 47.1], [2.54, 6.8, 45.95], [2.22, 8.64, 45.15], [0.32, 8.3, 44.29], [2.56, 7.55, 43.32], [0.67, 7.29, 42.42], [0.08, 9.07, 41.43], [2.45, 7.88, 40.85], [1.86, 9.67, 39.86], [0.07, 9.08, 38.88], [2.45, 7.89, 38.29], [0.67, 7.29, 37.3], [-0.26, 8.96, 36.39], [1.72, 7.63, 35.46], [0.86, 9.35, 34.58], [-0.8, 8.51, 33.76], [1.75, 6.76, 32.66], [0.08, 5.88, 31.87], [-0.56, 7.71, 31.05], [-1.81, 5.34, 48.68], [-3.68, 4.72, 47.87], [-3.99, 6.6, 47.1], [-1.03, 5.61, 45.95], [-1.35, 7.45, 45.15], [-3.25, 7.11, 44.29], [-1.01, 6.36, 43.32], [-2.9, 6.1, 42.42], [-3.5, 7.88, 41.43], [-1.12, 6.69, 40.85], [-1.71, 8.48, 39.86], [-3.5, 7.89, 38.88], [-1.12, 6.7, 38.29], [-2.9, 6.1, 37.3], [-3.81, 7.78, 36.39], [-1.84, 6.44, 35.45], [-2.68, 8.17, 34.59], [-4.34, 7.32, 33.79], [-1.78, 5.54, 32.65], [-3.48, 4.66, 31.88], [-4.14, 6.45, 31.15], [-0.62, 1.77, 48.68], [3.47, 7.1, 47.87], [-2.8, 3.03, 47.1], [0.16, 2.04, 45.95], [-0.16, 3.88, 45.15], [-2.06, 3.54, 44.29], [0.18, 2.79, 43.32], [-1.71, 2.53, 42.42], [-2.3, 4.31, 41.43], [0.07, 3.12, 40.85], [-0.52, 4.91, 39.86], [-2.31, 4.31, 38.88], [0.07, 3.13, 38.29], [-1.71, 2.53, 37.3], [-2.62, 4.21, 36.4], [-0.63, 2.88, 35.47], [-1.49, 4.6, 34.6], [-3.16, 3.74, 33.8], [-0.58, 2.02, 32.66], [3.64, 7.13, 31.91], [-2.91, 2.96, 31.08]], "largest_force_eV_per_A": 0.074}, "notes_on_the_results": {"known_limit": "Our DFT code often warns that a k-mesh, which is shifted off Γ, lacks the crystal's symmetry. For 107 bulk crystals with that warning, the HSE06 gaps were within 0.1 eV of VASP's. Its effect on the slabs is untested. ", "warnings": ["Cu₂ZnSiTe₄'s bare levels, and so the dipole, are those of its partly filled plane, and may be far from a real surface's. So may the line-up, where the crystals hardly bond.", "In the slab of ZrO₂, the elements' potentials have shifted from the bulk's by amounts that differ by 0.33 eV, and their mean places its edges.", "The joined cell has rearranged, moving an atom of Zr in ZrO₂ by 1.6 Å, and another search could end elsewhere.", "Alone, the slab of Cu₂ZnSiTe₄ has rearranged, moving an atom of Cu by 1.2 Å. Its bare levels are that slab's, and the work is measured against it.", "Alone, the slab of ZrO₂ has rearranged, moving an atom of Zr by 1.6 Å, much as in the joined cell. Its bare levels are that slab's, and the work is measured against it.", "In the joined cell, through much of the slab of ZrO₂, some distances between neighbours have changed by about 0.6 Å beyond any strain, so it may no longer have the structure that is named."]}, "run_times": ["structure search with the learned potential PET-MAD and D3 (169 atoms): 424 s on 16 vCPUs (AMD EPYC).", "r²SCAN+rVV10 potentials and edges of a bulk crystal in our DFT code, 2 runs (6 to 8 atoms): 4 to 8 s each on 16 vCPUs (AMD EPYC).", "HSE06 band edges of a bulk crystal in our DFT code, 2 runs (6 to 8 atoms): 6 to 17 s each on 16 vCPUs (AMD EPYC).", "r²SCAN+rVV10 relaxation of a slab in our DFT code, 3 runs (64 to 169 atoms): 49 to 488 s each on 16 vCPUs (AMD EPYC, Intel Xeon).", "r²SCAN+rVV10 single point of a slab in our DFT code, 3 runs (64 to 169 atoms): 70 to 721 s each on 16 vCPUs (AMD EPYC, Intel Xeon)."]}